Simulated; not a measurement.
{"material": "Pm-3m RbAu(110) on P3₁21 BeF₂(10-11)", "family": "junctions of semiconductors and insulators", "design": {"substrate": "BeF2", "film": "RbAu", "fit": 1}, "method": "One abrupt interface between two stoichiometric slabs in vacuum, at 0 K, with the film strained to the substrate. Indices are on the axes of each space group's standard setting. Each crystal was relaxed beforehand in r²SCAN+rVV10 in VASP. The learned potential PET-MAD ranked its faces and endings, and with D3 chose the arrangement, and but for magnetic metals and some other magnets set the film's thinning and inner displacements and each slab's far face, which DFT holds as they are. r²SCAN+rVV10 in our DFT code (PAW, 480 eV, dipole correction) relaxed up to 6 Å on each side of the interface, and the same atoms of each slab alone, for up to three pairs of endings. The values are those of the pair with the highest work of separation less the cost of its two cuts, which is the potential's less what the bare slabs gain in DFT. Band edges are those of the unstrained bulk crystals in HSE06, plus any spin–orbit shift from r²SCAN in VASP, lined up by the atoms' potentials in each slab's middle, and followed to the interface along any field there.", "check_against_measurements": {"summary": "The valence offsets were compared with published measurements on 103 pairs, whatever face was measured, and the conduction offsets on 40, many of them derived from measured gaps. They were 0.91 and 0.93 eV off (root mean square). Half of the valence offsets were within 0.38 eV, but 19 missed by over 1 eV, and the worst by 3.9 eV. Sorted afterwards, those with a face that is said to be made neutral by a partly filled plane, or with a warning of a field, did no better than predicting no change, and those with a gap of over 6 eV were about 1.2 eV off. The work and the dipole are unchecked. About a fifth of the library was added after this comparison: most of its magnets, ordered alloys and semimetals, every crystal of over 24 atoms, and those with Pr, Nd or a noble gas.", "properties": {"valence offset": {"bar": "missed, with a mean error in a change of 0.92 eV, against a bar of 0.35 and 1.76 for predicting no change", "least_change_taken_as_resolved": "0.95 eV"}, "conduction offset": {"bar": "missed, with a mean error in a change of 0.70 eV, against a bar of 0.35 and 1.42 for predicting no change", "least_change_taken_as_resolved": "0.95 eV"}}}, "warnings": ["Nothing tests how far the two crystals would react in time, or whether this interface could be grown. Other faces, endings or oxygen contents can give very different values."], "caution": "Some of these results are doubtful; see the notes after them.", "substrate": {"formula": "BeF2", "space_group": "P3_121", "lattice_lengths_A": [4.613, 4.613, 5.093], "face": "(10-11)", "cells_in_the_ending": 1, "outer_planes_before_relaxing": "F, BeF₂ at 1.0 Å, BeF at 1.3 Å, BeF at 1.6 Å", "on_the_relaxed_bare_face": "each element's outermost atom lies at a depth of 0.0 Å for F and 1.1 Å for Be", "hse06_gap_eV": 11.07, "r2scan_rvv10_gap_without_spin_orbit_coupling_eV": 9.47, "spin_orbit_coupling_included": false, "bare_ionisation_energy_eV": 12.5, "bare_electron_affinity_eV": 1.44}, "film": {"formula": "RbAu", "space_group": "Pm-3m", "lattice_lengths_A": [4.047, 4.047, 4.047], "face": "(110)", "cells_in_the_ending": 1, "outer_planes_before_relaxing": "RbAu, RbAu at 2.9 Å", "on_the_relaxed_bare_face": "each element's outermost atom lies at a depth of 0.0 Å for Rb and 0.6 Å for Au", "note": "The lattice lengths are the unstrained crystal's, and the bare levels the strained film's.", "hse06_gap_eV": 0.18, "r2scan_rvv10_gap_without_spin_orbit_coupling_eV": 0.38, "spin_orbit_coupling_included": true, "bare_ionisation_energy_eV": 2.76, "bare_electron_affinity_eV": 2.58}, "fit": "4 cells of RbAu(110) on 3 of BeF₂(10-11), with [1-11] along [2-1-1-3], in 89.6 Å² and 226 atoms; the film is strained by −1.3% and −2.0% in the plane and +1.1% along its normal", "values": {"valence_offset_eV": 8.23, "conduction_offset_eV": -2.66, "work_of_separation_J_per_m2": 0.63, "shortest_distance_across_A": 2.3, "interface_dipole_eV": -1.52, "alignment": "straddling (type I), with the lower conduction edge in RbAu and the higher valence edge in RbAu"}, "standard_errors": {}, "definitions": {"valence_offset_eV": "The film's valence edge less the substrate's.", "conduction_offset_eV": "The film's conduction edge less the substrate's.", "work_of_separation_J_per_m2": "The energy to part the interface into two relaxed slabs, with the film still strained.", "shortest_distance_across_A": "The shortest distance between an atom of the substrate and one of the film.", "interface_dipole_eV": "How far joining raises the film's levels against the substrate's, from where a common vacuum level puts them."}, "search": ["the learned potential PET-MAD, with D3's dispersion, relaxed 32 placings, and has a work of separation of 0.87 J/m² for this one", "BeF₂ ends, before relaxing and in one cell of its face, in F, BeF₂ at 1.0 Å, BeF at 1.3 Å, BeF at 1.6 Å", "RbAu ends, before relaxing and in one cell of its face, in RbAu, RbAu at 2.9 Å"], "other_endings": [], "bonding": "shortest distance across 2.30 Å (Au–Be, the film's atom first); contacts within 1.17 times their covalent radii and 0.7 Å of both atoms' shortest: Au–Be 2.2 per nm² at 2.30–2.31 Å, Rb–F 12.3 per nm² at 2.66–3.17 Å, Rb–Be 1.1 per nm² at 3.26 Å", "structure": {"cell_A": [[2.306, 6.473, 0.0], [-11.532, 6.473, 0.0], [0.0, 0.0, 53.76]], "symbols": "F Be F F Be F F Be F F Be F F Be F F Be F F Be F F Be F F Be F F Be F F Be F F Be F F Be F F Be F F Be F F Be F F Be F F Be F F Be F F Be F F Be F F Be F F Be F F Be F F Be F F Be F F Be F F Be F F Be F F Be F F Be F F Be F F Be F F Be F F Be F F Be F F Be F F Be F F Be F F Be F F Be F F Be F F Be F F Be F F Be F F Be F F Be F F Be F F Be F F Be F F Be F F Be F F Be F F Be F Rb Au Rb Au Rb Au Rb Au Rb Au Rb Au Rb Au Rb Au Rb Au Rb Au Rb Au Rb Au Rb Au Rb Au Rb Au Rb Au Rb Au Rb Au Rb Au Rb Au Rb Au Rb Au Rb Au Rb Au Rb Au Rb Au Rb Au Rb Au Rb Au Rb Au Rb Au Rb Au", "substrate_atoms": 162, "positions_from_the_learned_potential_A": [[-5.71, 8.04, 6.63], [-8.1, 6.02, 7.96], [-7.48, 9.76, 7.4], [-7.18, 4.87, 7.68], [-6.56, 8.5, 7.69], [-9.52, 5.68, 8.13], [-3.02, 7.37, 8.19], [-8.1, 10.86, 8.21], [-5.82, 8.83, 9.06], [-8.2, 10.52, 9.72], [-5.85, 8.47, 10.54], [-7.61, 5.65, 10.57], [-4.96, 7.22, 10.82], [-6.74, 4.41, 10.95], [-7.26, 8.13, 11.06], [-5.35, 9.7, 11.34], [-3.54, 6.91, 11.33], [-8.14, 11.18, 12.16], [-3.53, 6.6, 12.85], [-8.17, 10.9, 13.69], [-5.31, 8.1, 13.74], [-7.3, 9.65, 13.99], [-4.42, 6.89, 14.08], [-7.3, 4.12, 14.17], [-9.93, 5.67, 14.41], [-5.86, 9.35, 14.47], [-3.53, 7.17, 15.31], [-5.84, 9.06, 15.99], [-3.56, 6.89, 16.83], [-7.62, 10.57, 16.88], [-7.3, 5.64, 17.13], [-6.72, 9.35, 17.22], [-4.99, 6.59, 17.31], [-3.01, 8.13, 17.56], [-8.17, 11.81, 17.61], [-5.84, 9.64, 18.45], [-8.14, 11.53, 19.13], [-5.88, 9.23, 19.9], [-3.01, 6.47, 20.04], [-4.95, 8.08, 20.23], [-6.73, 5.44, 20.29], [-7.28, 8.97, 20.43], [-5.32, 10.53, 20.92], [-3.53, 7.74, 20.74], [-8.27, 12.24, 21.6], [-3.43, 7.43, 22.25], [-8.06, 11.8, 23.03], [-5.32, 8.87, 22.91], [-7.13, 10.53, 22.93], [-4.3, 7.81, 23.48], [-7.13, 4.87, 23.34], [-5.14, 6.49, 23.84], [-5.67, 10.3, 22.58], [-3.56, 8.27, 24.66], [-10.32, 8.04, 6.63], [1.13, 6.02, 7.96], [-0.56, 3.28, 7.4], [-9.49, 11.34, 7.68], [0.36, 2.03, 7.69], [-0.3, 5.68, 8.13], [-7.64, 7.37, 8.19], [-1.18, 4.39, 8.21], [-10.44, 8.83, 9.06], [-1.28, 4.05, 9.72], [-10.46, 8.47, 10.54], [1.61, 5.65, 10.57], [-9.57, 7.22, 10.82], [-9.05, 10.88, 10.95], [-0.34, 1.66, 11.06], [-9.96, 9.7, 11.34], [-8.15, 6.91, 11.33], [-1.22, 4.71, 12.16], [-8.14, 6.6, 12.85], [-1.25, 4.42, 13.69], [-9.93, 8.1, 13.74], [-0.38, 3.17, 13.99], [-9.03, 6.89, 14.08], [-9.61, 10.6, 14.17], [-0.7, 5.67, 14.41], [-10.48, 9.35, 14.47], [-8.14, 7.17, 15.31], [-10.45, 9.06, 15.99], [-8.17, 6.89, 16.83], [-0.7, 4.1, 16.88], [1.93, 5.64, 17.13], [0.2, 2.88, 17.22], [-9.61, 6.59, 17.31], [-7.62, 8.13, 17.56], [-1.25, 5.34, 17.61], [1.08, 3.17, 18.45], [-1.22, 5.05, 19.13], [1.02, 2.9, 19.95], [-7.79, 6.48, 20.01], [-9.67, 8.11, 20.28], [-9.08, 11.83, 20.31], [-0.42, 2.6, 20.45], [-9.93, 10.6, 20.72], [-8.26, 7.79, 20.74], [-1.07, 5.57, 21.54], [-8.2, 7.55, 22.26], [-1.01, 5.23, 23.06], [-9.73, 8.9, 23.87], [-0.04, 4.08, 23.36], [-8.72, 7.68, 23.72], [-9.29, 11.39, 23.88], [-9.67, 6.4, 23.92], [1.18, 3.79, 24.29], [-7.63, 7.76, 24.7], [-1.09, 8.04, 6.63], [-3.48, 6.02, 7.96], [-5.18, 3.28, 7.4], [-2.57, 4.87, 7.68], [-1.95, 8.5, 7.69], [-4.91, 5.68, 8.13], [-0.72, 0.9, 8.19], [-5.79, 4.39, 8.21], [-3.52, 2.36, 9.06], [-5.89, 4.05, 9.72], [-3.54, 2.0, 10.54], [-3.0, 5.65, 10.57], [-0.34, 7.22, 10.82], [-2.13, 4.41, 10.95], [-2.65, 8.13, 11.06], [-3.04, 3.23, 11.34], [1.07, 6.91, 11.33], [-5.84, 4.71, 12.16], [1.08, 6.6, 12.85], [-5.86, 4.42, 13.69], [-0.7, 8.1, 13.74], [-4.99, 3.17, 13.99], [0.2, 6.89, 14.08], [-2.69, 4.12, 14.17], [-5.31, 5.67, 14.41], [-3.56, 2.88, 14.47], [-1.22, 0.7, 15.31], [-3.53, 2.59, 15.99], [1.05, 6.89, 16.83], [-5.31, 4.1, 16.88], [-2.69, 5.64, 17.13], [-4.42, 2.88, 17.22], [-0.38, 6.59, 17.31], [-0.7, 1.66, 17.56], [-5.86, 5.34, 17.61], [-3.53, 3.17, 18.45], [-5.84, 5.05, 19.13], [-3.56, 2.76, 19.89], [1.57, 6.55, 19.91], [-2.69, 1.58, 20.23], [-2.01, 5.37, 20.36], [-2.67, 9.01, 20.44], [-3.02, 4.05, 20.9], [-1.22, 1.3, 20.69], [-5.86, 5.88, 21.48], [-1.19, 0.95, 22.21], [-5.74, 5.41, 22.94], [-3.16, 2.35, 22.83], [-4.81, 4.16, 22.87], [-2.11, 1.29, 23.39], [-2.47, 4.72, 23.37], [-0.66, 6.51, 23.8], [-3.37, 3.82, 22.52], [-1.44, 1.84, 24.59], [-8.8, 8.9, 47.13], [-0.73, 2.43, 46.93], [-11.1, 7.28, 44.15], [-9.95, 10.52, 44.24], [-8.8, 8.89, 41.33], [-0.73, 2.42, 41.33], [-11.11, 7.27, 38.44], [-9.96, 10.51, 38.44], [-8.8, 8.89, 35.55], [-0.73, 2.42, 35.55], [-11.11, 7.27, 32.65], [-9.96, 10.51, 32.65], [-9.22, 8.78, 29.61], [-1.08, 3.23, 28.8], [0.1, 0.52, 26.27], [0.53, 3.94, 26.54], [0.43, 5.66, 47.13], [-3.03, 5.66, 46.93], [-1.88, 4.04, 44.15], [-0.72, 7.28, 44.24], [0.42, 5.66, 41.33], [-3.04, 5.66, 41.33], [-1.88, 4.04, 38.44], [-0.73, 7.27, 38.44], [0.42, 5.66, 35.55], [-3.04, 5.66, 35.55], [-1.88, 4.04, 32.65], [-0.73, 7.27, 32.65], [0.72, 6.0, 29.76], [-2.86, 5.36, 29.67], [-3.57, 2.9, 25.9], [-1.44, 5.7, 27.33], [-4.18, 2.42, 47.13], [-5.34, 8.9, 46.93], [-4.18, 7.28, 44.15], [-5.34, 4.04, 44.24], [-4.19, 2.42, 41.33], [-5.34, 8.89, 41.33], [-4.19, 7.27, 38.44], [-5.34, 4.04, 38.44], [-4.19, 2.42, 35.55], [-5.34, 8.89, 35.55], [-4.19, 7.27, 32.65], [-5.34, 4.04, 32.65], [-2.14, 8.77, 29.69], [-5.73, 9.35, 29.51], [-4.73, 6.97, 26.76], [-6.52, 4.02, 27.45], [-6.49, 5.66, 47.13], [-9.95, 5.66, 46.93], [-6.49, 10.51, 44.15], [-7.64, 7.28, 44.24], [-6.5, 5.66, 41.33], [-9.96, 5.66, 41.33], [-6.5, 10.51, 38.44], [-7.65, 7.27, 38.44], [-6.5, 5.66, 35.55], [-9.96, 5.66, 35.55], [-6.5, 10.51, 32.65], [-7.65, 7.27, 32.65], [-6.29, 5.88, 30.06], [-7.44, 11.73, 29.56], [-7.31, 9.9, 26.16], [-8.21, 6.26, 27.5]], "relaxed_positions_A": [[-5.71, 8.04, 6.63], [-8.1, 6.02, 7.96], [-7.48, 9.76, 7.4], [-7.18, 4.87, 7.68], [-6.56, 8.5, 7.69], [-9.52, 5.68, 8.13], [-3.02, 7.37, 8.19], [-8.1, 10.86, 8.21], [-5.82, 8.83, 9.06], [-8.2, 10.52, 9.72], [-5.85, 8.47, 10.54], [-7.61, 5.65, 10.57], [-4.96, 7.22, 10.82], [-6.74, 4.41, 10.95], [-7.26, 8.13, 11.06], [-5.35, 9.7, 11.34], [-3.54, 6.91, 11.33], [-8.14, 11.18, 12.16], [-3.53, 6.6, 12.85], [-8.17, 10.9, 13.69], [-5.31, 8.1, 13.74], [-7.3, 9.65, 13.99], [-4.42, 6.89, 14.08], [-7.3, 4.12, 14.17], [-9.93, 5.67, 14.41], [-5.86, 9.35, 14.47], [-3.53, 7.17, 15.31], [-5.84, 9.06, 15.99], [-3.56, 6.89, 16.83], [-7.62, 10.57, 16.88], [-7.3, 5.64, 17.13], [-6.72, 9.35, 17.22], [-4.99, 6.59, 17.31], [-3.01, 8.13, 17.56], [-8.17, 11.81, 17.61], [-5.84, 9.64, 18.45], [-8.14, 11.53, 19.13], [-5.85, 9.38, 19.98], [-3.06, 6.47, 20.03], [-4.96, 8.14, 20.25], [-6.77, 5.42, 20.32], [-7.29, 9.07, 20.44], [-5.28, 10.63, 20.7], [-3.57, 7.77, 20.75], [-8.04, 11.88, 21.75], [-3.45, 7.5, 22.23], [-7.94, 11.74, 23.33], [-5.06, 9.04, 23.42], [-7.02, 10.57, 23.81], [-4.14, 7.8, 23.61], [-7.11, 5.07, 23.49], [-5.06, 6.51, 23.81], [-5.49, 10.32, 24.2], [-3.2, 7.91, 24.74], [-10.32, 8.04, 6.63], [1.13, 6.02, 7.96], [-0.56, 3.28, 7.4], [-9.49, 11.34, 7.68], [0.36, 2.03, 7.69], [-0.3, 5.68, 8.13], [-7.64, 7.37, 8.19], [-1.18, 4.39, 8.21], [-10.44, 8.83, 9.06], [-1.28, 4.05, 9.72], [-10.46, 8.47, 10.54], [1.61, 5.65, 10.57], [-9.57, 7.22, 10.82], [-9.05, 10.88, 10.95], [-0.34, 1.66, 11.06], [-9.96, 9.7, 11.34], [-8.15, 6.91, 11.33], [-1.22, 4.71, 12.16], [-8.14, 6.6, 12.85], [-1.25, 4.42, 13.69], [-9.93, 8.1, 13.74], [-0.38, 3.17, 13.99], [-9.03, 6.89, 14.08], [-9.61, 10.6, 14.17], [-0.7, 5.67, 14.41], [-10.48, 9.35, 14.47], [-8.14, 7.17, 15.31], [-10.45, 9.06, 15.99], [-8.17, 6.89, 16.83], [-0.7, 4.1, 16.88], [1.93, 5.64, 17.13], [0.2, 2.88, 17.22], [-9.61, 6.59, 17.31], [-7.62, 8.13, 17.56], [-1.25, 5.34, 17.61], [1.08, 3.17, 18.45], [-1.22, 5.05, 19.13], [1.07, 2.9, 19.98], [-7.7, 6.59, 19.97], [-9.62, 8.12, 20.28], [-8.91, 11.76, 20.47], [-0.38, 2.62, 20.47], [-9.9, 10.6, 20.71], [-8.19, 7.84, 20.76], [-1.12, 5.62, 21.52], [-8.16, 7.58, 22.26], [-1.0, 5.2, 23.04], [-9.6, 9.04, 23.84], [0.02, 4.07, 23.18], [-8.68, 7.75, 23.75], [-9.34, 11.5, 23.97], [-9.73, 6.58, 23.94], [1.13, 3.84, 24.28], [-7.55, 7.78, 24.7], [-1.09, 8.04, 6.63], [-3.48, 6.02, 7.96], [-5.18, 3.28, 7.4], [-2.57, 4.87, 7.68], [-1.95, 8.5, 7.69], [-4.91, 5.68, 8.13], [-0.72, 0.9, 8.19], [-5.79, 4.39, 8.21], [-3.52, 2.36, 9.06], [-5.89, 4.05, 9.72], [-3.54, 2.0, 10.54], [-3.0, 5.65, 10.57], [-0.34, 7.22, 10.82], [-2.13, 4.41, 10.95], [-2.65, 8.13, 11.06], [-3.04, 3.23, 11.34], [1.07, 6.91, 11.33], [-5.84, 4.71, 12.16], [1.08, 6.6, 12.85], [-5.86, 4.42, 13.69], [-0.7, 8.1, 13.74], [-4.99, 3.17, 13.99], [0.2, 6.89, 14.08], [-2.69, 4.12, 14.17], [-5.31, 5.67, 14.41], [-3.56, 2.88, 14.47], [-1.22, 0.7, 15.31], [-3.53, 2.59, 15.99], [1.05, 6.89, 16.83], [-5.31, 4.1, 16.88], [-2.69, 5.64, 17.13], [-4.42, 2.88, 17.22], [-0.38, 6.59, 17.31], [-0.7, 1.66, 17.56], [-5.86, 5.34, 17.61], [-3.53, 3.17, 18.45], [-5.84, 5.05, 19.13], [-3.51, 2.75, 19.92], [1.78, 6.56, 20.13], [-2.58, 1.57, 20.18], [-2.06, 5.36, 20.37], [-2.62, 8.96, 20.39], [-3.0, 4.04, 20.87], [-1.15, 1.31, 20.79], [-5.86, 5.89, 21.48], [-1.18, 1.05, 22.3], [-5.75, 5.45, 22.95], [-3.25, 2.3, 22.72], [-4.83, 4.17, 22.88], [-2.21, 1.32, 23.44], [-2.44, 4.65, 23.35], [-0.64, 6.47, 23.79], [-3.41, 3.79, 22.57], [-1.68, 1.97, 24.64], [-9.25, 8.68, 47.06], [-1.18, 2.21, 46.86], [-11.56, 7.06, 44.08], [-10.41, 10.3, 44.18], [-9.26, 8.68, 41.27], [-1.19, 2.2, 41.27], [-11.57, 7.06, 38.37], [-10.41, 10.3, 38.37], [-9.26, 8.68, 35.48], [-1.19, 2.2, 35.48], [-11.57, 7.06, 32.59], [-10.41, 10.3, 32.59], [-9.62, 8.62, 29.71], [-1.44, 3.13, 28.69], [-0.25, 0.48, 26.32], [0.14, 3.99, 26.35], [-0.03, 5.45, 47.06], [-3.49, 5.45, 46.86], [-2.34, 3.83, 44.08], [-1.18, 7.06, 44.18], [-0.04, 5.44, 41.27], [-3.5, 5.44, 41.27], [-2.34, 3.82, 38.37], [-1.19, 7.06, 38.37], [-0.04, 5.44, 35.48], [-3.5, 5.44, 35.48], [-2.34, 3.82, 32.59], [-1.19, 7.06, 32.59], [0.27, 5.84, 29.75], [-3.36, 5.17, 29.57], [-3.74, 2.94, 26.09], [-1.82, 5.76, 27.3], [-4.64, 2.21, 47.06], [-5.8, 8.68, 46.86], [-4.64, 7.06, 44.08], [-5.79, 3.83, 44.18], [-4.65, 2.2, 41.27], [-5.8, 8.68, 41.27], [-4.65, 7.06, 38.37], [-5.8, 3.82, 38.37], [-4.65, 2.2, 35.48], [-5.8, 8.68, 35.48], [-4.65, 7.06, 32.59], [-5.8, 3.82, 32.59], [-2.56, 8.54, 29.66], [-5.94, 9.43, 29.13], [-5.29, 6.93, 26.54], [-7.36, 3.9, 26.47], [-6.95, 5.45, 47.06], [-10.41, 5.45, 46.86], [-6.95, 10.3, 44.08], [-8.1, 7.06, 44.18], [-6.96, 5.44, 41.27], [-10.41, 5.44, 41.27], [-6.96, 10.3, 38.37], [-8.11, 7.06, 38.37], [-6.96, 5.44, 35.48], [-10.41, 5.44, 35.48], [-6.96, 10.3, 32.59], [-8.11, 7.06, 32.59], [-6.67, 5.78, 29.91], [-7.93, 11.61, 29.58], [-8.14, 9.63, 26.54], [-8.67, 6.21, 27.46]], "largest_force_eV_per_A": 0.043}, "notes_on_the_results": {"warnings": ["The joined cell has rearranged, moving an atom of Be in BeF₂ by 1.3 Å and an atom of Rb in RbAu by 1.8 Å, and another search could end elsewhere.", "Alone, the slab of BeF₂ has rearranged, moving an atom of F by 1.7 Å. Its bare levels are that slab's, and the work is measured against it."]}, "run_times": ["structure search with the learned potential PET-MAD and D3 (226 atoms): 740 s on 16 vCPUs (AMD EPYC).", "r²SCAN+rVV10 potentials and edges of a bulk crystal in our DFT code, 2 runs (2 to 9 atoms): 3 to 5 s each on 16 vCPUs (AMD EPYC).", "HSE06 band edges of a bulk crystal in our DFT code, 2 runs (2 to 9 atoms): 4 to 9 s each on 16 vCPUs (AMD EPYC).", "r²SCAN+rVV10 relaxation of a slab in our DFT code, 3 runs (64 to 226 atoms): 209 to 3,312 s each on 16 vCPUs (Intel Xeon).", "r²SCAN+rVV10 single point of a slab in our DFT code, 3 runs (64 to 226 atoms): 138 to 267 s each on 16 vCPUs (Intel Xeon)."]}